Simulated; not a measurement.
{"material": "Imma BaAg₂(011) on Pca2₁ HfO₂(210)", "family": "metals on semiconductors and insulators", "design": {"substrate": "HfO2 Pca2_1", "film": "BaAg2", "fit": 1}, "method": "One abrupt interface between two stoichiometric slabs in vacuum, at 0 K, with the film strained to the substrate. Indices are on the axes of each space group's standard setting. Each crystal was relaxed beforehand in r²SCAN+rVV10 in VASP. The learned potential PET-MAD ranked its faces and endings, and with D3 chose the arrangement, and but for magnetic metals and some other magnets set the film's thinning and inner displacements and each slab's far face, which DFT holds as they are. r²SCAN+rVV10 in our DFT code (PAW, 480 eV, dipole correction) relaxed up to 6 Å on each side of the interface, and the same atoms of each slab alone, for up to three pairs of endings. The values are those of the pair with the highest work of separation less the cost of its two cuts, which is the potential's less what the bare slabs gain in DFT. Band edges are those of the unstrained bulk crystals in HSE06, plus any spin–orbit shift from r²SCAN in VASP, lined up by the atoms' potentials in each slab's middle, and followed to the interface along any field there.", "check_against_measurements": {"summary": "The barriers were compared with published measurements on 249 pairs, whatever face was measured and with a pair's two barriers related by its measured gap, and were 0.45 eV off for electrons and 0.53 for holes (root mean square), with the largest misses on wide gaps. Their differences between two substrates under one metal beat predicting none, though for electrons only narrowly without the gaps of over 5 eV, but those between two metals on one substrate didn't: they were 0.44 eV off against 0.38, though 70% of those measured at 0.2 eV or more had the right sign. The works were compared with those of 62 pairs, mostly from liquid drops on ceramics or glass and then raised by 28% (the median by which the solid metals' calculated surface energies exceed their liquids' measured surface tensions), and were 0.76 J/m² too high on average, most of all on nitrides, SiC and diamond, and their differences were worse than predicting none (1.04 against 0.54 J/m²). The dipole is unchecked. Where two metals' barriers were calculated to differ by 0.65 eV or more, the measured difference was typically a third of that, so a ranking of metals is the calculation's, and may not hold in real contacts. The 25 electron barriers that were calculated at 0.6 eV or less, with 1.5 eV or more for holes, were 0.5 eV too low on average. About a fifth of the library was added after this comparison: most of its magnets, ordered alloys and semimetals, every crystal of over 24 atoms, and those with Pr, Nd or a noble gas. Eleven electron barriers with those metals, seven of them Cr's, were then 0.77 eV off, or 0.43 without Cr on BN, which was 2.2 eV too low. Three more were stopped unfinished.", "properties": {"electron barrier": {"bar": "missed, with an error in a change of substrate of 0.63 eV, against a bar of 0.40 and 1.31 for predicting no change", "least_change_taken_as_resolved": "0.65 eV"}, "hole barrier": {"bar": "missed, with an error in a change of substrate of 0.80 eV, against a bar of 0.40 and 1.71 for predicting no change", "least_change_taken_as_resolved": "0.8 eV"}}, "failed": {"a barrier's change between two metals on one substrate": "an error of 0.44 eV, against a bar of 0.40 and 0.38 for predicting no change", "work of separation": "an error in a change of 1.04 J/m², against a bar of 0.45 and 0.54 for predicting no change"}}, "known_limit": "Against measurements of liquid metals on crystals with a gap, this method's works of separation did worse than predicting no change. They are those of ideal, clean faces, and can be many times the measured ones, above all on diamond, SiC and nitrides.", "warnings": ["Nothing tests how far the two crystals would react in time, or whether this interface could be grown. Other faces, endings or oxygen contents can give very different values."], "substrate": {"formula": "HfO2", "space_group": "Pca2_1", "lattice_lengths_A": [5.223, 5.015, 5.037], "face": "(210)", "cells_in_the_ending": 1, "outer_planes_before_relaxing": "HfO, HfO at 0.3 Å, O₃ at 0.7 Å, O₂ at 1.1 Å", "on_the_relaxed_bare_face": "each element's outermost atom lies at a depth of 0.0 Å for O and 0.7 Å for Hf", "hse06_gap_eV": 6.04, "r2scan_rvv10_gap_without_spin_orbit_coupling_eV": 4.95, "spin_orbit_coupling_included": true, "bare_ionisation_energy_eV": 7.77, "bare_electron_affinity_eV": 1.72}, "film": {"formula": "BaAg2", "space_group": "Imma", "lattice_lengths_A": [4.95, 7.989, 8.359], "face": "(011)", "cells_in_the_ending": 1, "outer_planes_before_relaxing": "BaAg, Ag at 1.1 Å, Ag at 2.3 Å", "on_the_relaxed_bare_face": "each element's outermost atom lies at a depth of 0.0 Å for Ba and 0.4 Å for Ag", "note": "The lattice lengths are the unstrained crystal's, and the bare levels the strained film's.", "bare_work_function_eV": 2.32}, "fit": "2 cells of BaAg₂(011) on 1 of HfO₂(210), with [100] along [001], in 57.0 Å² and 120 atoms; the film is strained by +1.8% and −2.2% in the plane and +0.1% along its normal", "values": {"electron_barrier_eV": 1.54, "hole_barrier_eV": 4.5, "work_of_separation_J_per_m2": 1.55, "shortest_distance_across_A": 2.46, "interface_dipole_eV": -0.95}, "standard_errors": {}, "definitions": {"electron_barrier_eV": "The substrate's conduction edge less the Fermi level.", "hole_barrier_eV": "The Fermi level less the substrate's valence edge.", "work_of_separation_J_per_m2": "The energy to part the interface into two relaxed slabs, with the film still strained.", "shortest_distance_across_A": "The shortest distance between an atom of the substrate and one of the film.", "interface_dipole_eV": "How far joining raises the film's levels against the substrate's, from where a common vacuum level puts them."}, "search": ["the learned potential PET-MAD, with D3's dispersion, relaxed 32 placings, and has a work of separation of 1.72 J/m² for this one", "HfO₂ ends, before relaxing and in one cell of its face, in HfO, HfO at 0.3 Å, O₃ at 0.7 Å, O₂ at 1.1 Å", "BaAg₂ ends, before relaxing and in one cell of its face, in BaAg, Ag at 1.1 Å, Ag at 2.3 Å"], "other_endings": [], "bonding": "shortest distance across 2.46 Å (Ag–O, the film's atom first); contacts within 1.17 times their covalent radii and 0.7 Å of both atoms' shortest: Ag–O 1.8 per nm² at 2.46 Å, Ba–O 10.5 per nm² at 2.54–2.88 Å, Ag–Hf 3.5 per nm² at 2.94–3.00 Å", "structure": {"cell_A": [[5.037, 0.0, 0.0], [0.0, 11.308, 0.0], [0.0, 0.0, 43.2]], "symbols": "O Hf Hf O O O O O O Hf Hf O O Hf Hf O O O O O O Hf Hf O O Hf Hf O O O O O O Hf Hf O O Hf Hf O O O O O O Hf Hf O O Hf Hf O O O O O O Hf Hf O O Hf Hf O O O O O O Hf Hf O O Hf Hf O O O O O O Hf Hf O O Hf Hf O O O O O O Hf Hf O Ba Ag Ag Ag Ag Ba Ba Ag Ag Ag Ag Ba Ba Ag Ag Ag Ag Ba Ba Ag Ag Ag Ag Ba", "substrate_atoms": 96, "positions_from_the_learned_potential_A": [[0.89, 6.33, 7.19], [2.06, 5.0, 8.01], [0.14, 10.59, 7.86], [1.14, 0.82, 7.19], [1.35, 8.99, 7.97], [3.92, 8.88, 8.13], [0.92, 3.38, 8.15], [3.43, 3.36, 8.23], [3.42, 0.03, 8.54], [2.26, 1.74, 8.58], [0.12, 7.4, 8.7], [3.45, 6.15, 8.9], [0.9, 10.84, 9.67], [2.62, 9.5, 9.56], [4.83, 3.63, 9.85], [0.98, 5.5, 9.71], [1.15, 2.04, 10.28], [3.68, 1.97, 10.48], [1.32, 8.01, 10.4], [3.85, 7.97, 10.59], [3.19, 4.41, 10.9], [2.59, 6.34, 10.93], [4.98, 0.49, 11.25], [3.27, 10.61, 11.2], [0.64, 3.85, 11.91], [2.44, 2.75, 11.98], [0.01, 8.21, 12.27], [0.72, 10.09, 12.28], [1.26, 6.49, 12.58], [3.78, 6.42, 12.72], [1.26, 1.2, 12.77], [3.78, 1.12, 12.91], [3.21, 8.82, 13.19], [2.52, 10.73, 13.22], [0.0, 4.92, 13.52], [3.21, 3.81, 13.53], [0.69, 8.25, 14.29], [2.52, 7.14, 14.29], [0.0, 1.33, 14.59], [0.69, 3.24, 14.62], [1.26, 10.94, 14.9], [3.78, 10.86, 15.04], [1.26, 5.64, 15.09], [3.78, 5.57, 15.23], [3.21, 1.96, 15.51], [2.52, 3.87, 15.53], [0.0, 9.37, 15.83], [3.21, 8.26, 15.84], [0.69, 1.39, 16.6], [2.52, 0.28, 16.61], [0.0, 5.78, 16.91], [0.69, 7.69, 16.94], [1.26, 4.08, 17.22], [3.78, 4.0, 17.36], [1.26, 10.09, 17.4], [3.78, 10.02, 17.54], [3.21, 6.41, 17.82], [2.52, 8.32, 17.85], [0.0, 2.51, 18.15], [3.21, 1.4, 18.16], [0.69, 5.84, 18.92], [2.52, 4.73, 18.92], [0.0, 10.23, 19.23], [0.69, 0.83, 19.25], [1.26, 8.53, 19.53], [3.78, 8.45, 19.67], [1.26, 3.23, 19.72], [3.78, 3.15, 19.92], [3.25, 10.87, 20.2], [2.52, 1.44, 20.14], [4.99, 6.92, 20.42], [3.19, 5.77, 20.55], [0.77, 10.34, 21.27], [2.49, 9.17, 21.2], [0.06, 3.34, 21.52], [0.7, 5.25, 21.57], [1.32, 1.72, 21.89], [3.84, 1.61, 22.04], [1.18, 7.68, 21.98], [3.67, 7.58, 22.14], [3.52, 4.12, 22.77], [2.39, 5.94, 22.54], [0.07, 0.12, 22.84], [3.41, 10.1, 22.84], [0.99, 3.58, 23.62], [2.63, 2.27, 23.62], [4.84, 7.93, 23.73], [0.88, 9.65, 23.94], [1.0, 6.39, 24.27], [3.53, 6.23, 24.3], [1.35, 0.82, 24.34], [3.82, 0.66, 24.48], [3.59, 8.72, 25.14], [2.57, 10.4, 24.75], [4.73, 4.69, 24.64], [3.52, 3.18, 25.2], [2.41, 11.05, 36.01], [2.41, 3.14, 35.57], [4.93, 2.09, 34.94], [4.93, 10.9, 33.63], [2.41, 9.86, 32.68], [2.41, 1.93, 32.53], [4.95, 10.82, 30.23], [4.93, 2.93, 30.05], [2.44, 1.79, 29.13], [2.45, 10.53, 27.82], [5.02, 9.53, 27.16], [4.99, 1.51, 26.61], [4.93, 5.39, 36.01], [4.93, 8.79, 35.57], [2.41, 7.74, 34.94], [2.41, 5.24, 33.63], [4.93, 4.21, 32.68], [4.92, 7.58, 32.53], [2.38, 5.18, 30.24], [2.41, 8.57, 30.06], [4.9, 7.44, 29.1], [4.9, 4.89, 27.76], [2.32, 3.86, 27.19], [2.37, 7.06, 26.6]], "relaxed_positions_A": [[0.89, 6.33, 7.19], [2.06, 5.0, 8.01], [0.14, 10.59, 7.86], [1.14, 0.82, 7.19], [1.35, 8.99, 7.97], [3.92, 8.88, 8.13], [0.92, 3.38, 8.15], [3.43, 3.36, 8.23], [3.42, 0.03, 8.54], [2.26, 1.74, 8.58], [0.12, 7.4, 8.7], [3.45, 6.15, 8.9], [0.9, 10.84, 9.67], [2.62, 9.5, 9.56], [4.83, 3.63, 9.85], [0.98, 5.5, 9.71], [1.15, 2.04, 10.28], [3.68, 1.97, 10.48], [1.32, 8.01, 10.4], [3.85, 7.97, 10.59], [3.19, 4.41, 10.9], [2.59, 6.34, 10.93], [4.98, 0.49, 11.25], [3.27, 10.61, 11.2], [0.64, 3.85, 11.91], [2.44, 2.75, 11.98], [0.01, 8.21, 12.27], [0.72, 10.09, 12.28], [1.26, 6.49, 12.58], [3.78, 6.42, 12.72], [1.26, 1.2, 12.77], [3.78, 1.12, 12.91], [3.21, 8.82, 13.19], [2.52, 10.73, 13.22], [0.0, 4.92, 13.52], [3.21, 3.81, 13.53], [0.69, 8.25, 14.29], [2.52, 7.14, 14.29], [0.0, 1.33, 14.59], [0.69, 3.24, 14.62], [1.26, 10.94, 14.9], [3.78, 10.86, 15.04], [1.26, 5.64, 15.09], [3.78, 5.57, 15.23], [3.21, 1.96, 15.51], [2.52, 3.87, 15.53], [0.0, 9.37, 15.83], [3.21, 8.26, 15.84], [0.69, 1.39, 16.6], [2.52, 0.28, 16.61], [0.0, 5.78, 16.91], [0.69, 7.69, 16.94], [1.26, 4.08, 17.22], [3.78, 4.0, 17.36], [1.26, 10.09, 17.4], [3.78, 10.02, 17.54], [3.21, 6.41, 17.82], [2.52, 8.32, 17.85], [0.0, 2.51, 18.15], [3.21, 1.4, 18.16], [0.69, 5.84, 18.92], [2.52, 4.73, 18.92], [0.0, 10.23, 19.23], [0.69, 0.83, 19.25], [1.26, 8.53, 19.53], [3.78, 8.45, 19.67], [1.26, 3.23, 19.72], [3.79, 3.15, 19.89], [3.22, 10.86, 20.15], [2.52, 1.45, 20.18], [5.0, 6.92, 20.45], [3.17, 5.81, 20.5], [0.74, 10.33, 21.25], [2.49, 9.17, 21.23], [0.03, 3.34, 21.55], [0.67, 5.26, 21.59], [1.31, 1.7, 21.87], [3.84, 1.57, 22.01], [1.19, 7.68, 21.97], [3.68, 7.56, 22.15], [3.36, 4.04, 22.56], [2.41, 5.9, 22.57], [0.06, 0.1, 22.86], [3.38, 10.13, 22.81], [0.93, 3.55, 23.61], [2.63, 2.28, 23.62], [4.86, 7.89, 23.75], [0.87, 9.64, 23.9], [1.1, 6.38, 24.28], [3.63, 6.13, 24.28], [1.35, 0.82, 24.33], [3.83, 0.64, 24.48], [3.57, 8.69, 25.08], [2.56, 10.39, 24.76], [4.88, 4.7, 24.83], [3.55, 3.22, 25.13], [2.4, 10.99, 36.01], [2.4, 3.08, 35.57], [4.92, 2.03, 34.94], [4.92, 10.84, 33.63], [2.4, 9.8, 32.68], [2.4, 1.87, 32.53], [4.94, 10.77, 30.2], [4.92, 2.86, 30.08], [2.44, 1.8, 29.1], [2.45, 10.56, 27.75], [5.0, 9.52, 27.14], [4.95, 1.52, 26.66], [4.92, 5.33, 36.01], [4.92, 8.73, 35.57], [2.4, 7.69, 34.94], [2.4, 5.18, 33.63], [4.92, 4.15, 32.68], [4.92, 7.53, 32.53], [2.37, 5.11, 30.23], [2.4, 8.5, 30.09], [4.89, 7.43, 29.1], [4.87, 4.9, 27.76], [2.29, 3.88, 27.14], [2.4, 7.11, 26.69]], "largest_force_eV_per_A": 0.02}, "run_times": ["structure search with the learned potential PET-MAD and D3 (120 atoms): 326 s on 16 vCPUs (AMD EPYC).", "r²SCAN+rVV10 potentials and edges of a bulk crystal in our DFT code (12 atoms): 10 s on 16 vCPUs (Intel Xeon).", "HSE06 band edges of a bulk crystal in our DFT code (12 atoms): 11 s on 16 vCPUs (AMD EPYC).", "r²SCAN+rVV10 relaxation of a slab in our DFT code, 2 runs (96 to 120 atoms): 164 to 618 s each on 16 vCPUs (Intel Xeon).", "r²SCAN+rVV10 single point of a slab in our DFT code, 2 runs (96 to 120 atoms): 145 to 554 s each on 16 vCPUs (Intel Xeon).", "r²SCAN+rVV10 relaxation of a slab in our DFT code (24 atoms): 77 s on 16 vCPUs (Intel Xeon).", "r²SCAN+rVV10 single point of a slab in our DFT code (24 atoms): 347 s on 16 vCPUs (Intel Xeon)."]}